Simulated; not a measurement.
{"series": "Selective deposition: ZnEt₂ [diethylzinc] on a layer of each inhibitor on amorphous Al₂O₃ with 7.2 OH per nm²", "what_changes": "the inhibitor", "about": "These values are gathered from the members' own records, and the series may have further members that aren't given here. A pair of members is compared in the methods that have both. The methods disagree on it if two put it in opposite orders, each by more than any stated margin, and it's otherwise too close to tell if one is within that margin. Signs are counted likewise. A percentage is null where the mean size is within the margin. Agreement between methods doesn't show that they're right.", "quantities": [{"quantity": "the whole precursor's adsorption energy on the full layer, in eV", "methods_and_checks": ["Plane-wave PAW DFT on slabs in the DFT code. Learned potentials proposed the structures, r²SCAN+rVV10 converged them, and any other method is a single point on those. Energies have no zero-point terms. Each member has the fastest of its searched reactions, by transition-state theory at 250 °C and 10 Pa, so the sort can change along the series. A product can fall back until its by-product leaves, or until a further step uses it up, which is assumed to take a second. An H atom that splits off an arriving molecule on a metal is assumed not to return. The layer is one packing in a small periodic cell, on an ideal slab, and a missing molecule repeats in every cell. A real layer has a range of gaps, and boundaries and dirt, and can spread aside to make room. A co-reactant can also change it, as by hydrolysing a silane's remaining ligands. So these numbers don't say whether a real film grows. No barrier in a layer has been checked against a measurement. Forty cases on layers were searched again, from another seed and with twice the effort. In r²SCAN+rVV10, 76 bound states moved by 0.06 eV on average (5% of the binding), and three were lower by 0.2 to 0.9 eV. 126 reactions' tops moved by 0.15 eV (13% of their mean distance from the gas's level): 12 were lower by 0.2 to 1.3 eV, and 14 higher by 0.2 to 1.0. So the fastest rate at 250 °C moved over a hundredfold on 17 of 75 faces. Both searches share their potentials and their rules for sites, and can miss the same path. These are calculated steps on ideal slabs, and no forecast of whether or where a film grows, even where the methods agree. A rule that we built on such steps called 22 of 50 published cases of selective deposition rightly (44%), where always saying “no selectivity” gets 25."], "members": [{"member": "SiMe₃(NMe₂) [(dimethylamino)trimethylsilane]", "r²SCAN+rVV10": -0.75, "rev-vdW-DF2": -0.62, "optB88-vdW": -0.88, "HSE06-D3(BJ)": -0.79, "ωB97M-V": -0.81}, {"member": "aniline", "r²SCAN+rVV10": -0.5, "rev-vdW-DF2": -0.4, "optB88-vdW": -0.59, "HSE06-D3(BJ)": -0.5, "ωB97M-V": -0.54}], "agreement": {"margin": 0.1, "all methods": {"on_each_member's_sign": {"agree": 2, "disagree": 0}, "on_each_pair's_order": {"agree": 1, "disagree": 0}}, "rev-vdW-DF2 against r²SCAN+rVV10": {"on_each_member's_sign": {"agree": 2, "disagree": 0}, "on_each_pair's_order": {"agree": 1, "disagree": 0}, "mean_difference": 0.115, "mean_absolute_difference_as_percent_of_the_mean_size": 18.4, "mean_absolute_difference_in_changes_between_members_as_percent_of_their_mean_size": 12.0}, "optB88-vdW against r²SCAN+rVV10": {"on_each_member's_sign": {"agree": 2, "disagree": 0}, "on_each_pair's_order": {"agree": 1, "disagree": 0}, "mean_difference": -0.11, "mean_absolute_difference_as_percent_of_the_mean_size": 17.6, "mean_absolute_difference_in_changes_between_members_as_percent_of_their_mean_size": 16.0}, "HSE06-D3(BJ) against r²SCAN+rVV10": {"on_each_member's_sign": {"agree": 2, "disagree": 0}, "on_each_pair's_order": {"agree": 1, "disagree": 0}, "mean_difference": -0.02, "mean_absolute_difference_as_percent_of_the_mean_size": 3.2, "mean_absolute_difference_in_changes_between_members_as_percent_of_their_mean_size": 16.0}, "ωB97M-V against r²SCAN+rVV10": {"on_each_member's_sign": {"agree": 2, "disagree": 0}, "on_each_pair's_order": {"agree": 1, "disagree": 0}, "mean_difference": -0.05, "mean_absolute_difference_as_percent_of_the_mean_size": 8.0, "mean_absolute_difference_in_changes_between_members_as_percent_of_their_mean_size": 8.0}}}, {"quantity": "the energy of the fastest reaction's top on the full layer, from the reactants, in eV", "methods_and_checks": ["Plane-wave PAW DFT on slabs in the DFT code. Learned potentials proposed the structures, r²SCAN+rVV10 converged them, and any other method is a single point on those. Energies have no zero-point terms. Each member has the fastest of its searched reactions, by transition-state theory at 250 °C and 10 Pa, so the sort can change along the series. A product can fall back until its by-product leaves, or until a further step uses it up, which is assumed to take a second. An H atom that splits off an arriving molecule on a metal is assumed not to return. The layer is one packing in a small periodic cell, on an ideal slab, and a missing molecule repeats in every cell. A real layer has a range of gaps, and boundaries and dirt, and can spread aside to make room. A co-reactant can also change it, as by hydrolysing a silane's remaining ligands. So these numbers don't say whether a real film grows. No barrier in a layer has been checked against a measurement. Forty cases on layers were searched again, from another seed and with twice the effort. In r²SCAN+rVV10, 76 bound states moved by 0.06 eV on average (5% of the binding), and three were lower by 0.2 to 0.9 eV. 126 reactions' tops moved by 0.15 eV (13% of their mean distance from the gas's level): 12 were lower by 0.2 to 1.3 eV, and 14 higher by 0.2 to 1.0. So the fastest rate at 250 °C moved over a hundredfold on 17 of 75 faces. Both searches share their potentials and their rules for sites, and can miss the same path. These are calculated steps on ideal slabs, and no forecast of whether or where a film grows, even where the methods agree. A rule that we built on such steps called 22 of 50 published cases of selective deposition rightly (44%), where always saying “no selectivity” gets 25."], "members": [{"member": "SiMe₃(NMe₂) [(dimethylamino)trimethylsilane]", "note": "O–H* + ZnEt₂ → O–ZnEt* + C₂H₆.", "r²SCAN+rVV10": -0.03, "rev-vdW-DF2": 0.18, "optB88-vdW": -0.04, "HSE06-D3(BJ)": 0.0, "ωB97M-V": 0.03}, {"member": "aniline", "note": "O–H* + ZnEt₂ → O–ZnEt* + C₂H₆.", "r²SCAN+rVV10": 1.36, "rev-vdW-DF2": 1.74, "optB88-vdW": 1.51, "HSE06-D3(BJ)": 1.51, "ωB97M-V": 1.37}], "agreement": {"margin": 0.1, "all methods": {"on_each_member's_sign": {"agree": 1, "disagree": 0, "too_close_to_tell": 1}, "on_each_pair's_order": {"agree": 1, "disagree": 0}}, "rev-vdW-DF2 against r²SCAN+rVV10": {"on_each_member's_sign": {"agree": 1, "disagree": 0, "too_close_to_tell": 1}, "on_each_pair's_order": {"agree": 1, "disagree": 0}, "mean_difference": 0.295, "mean_absolute_difference_as_percent_of_the_mean_size": 42.4, "mean_absolute_difference_in_changes_between_members_as_percent_of_their_mean_size": 12.2}, "optB88-vdW against r²SCAN+rVV10": {"on_each_member's_sign": {"agree": 1, "disagree": 0, "too_close_to_tell": 1}, "on_each_pair's_order": {"agree": 1, "disagree": 0}, "mean_difference": 0.07, "mean_absolute_difference_as_percent_of_the_mean_size": 11.5, "mean_absolute_difference_in_changes_between_members_as_percent_of_their_mean_size": 11.5}, "HSE06-D3(BJ) against r²SCAN+rVV10": {"on_each_member's_sign": {"agree": 1, "disagree": 0, "too_close_to_tell": 1}, "on_each_pair's_order": {"agree": 1, "disagree": 0}, "mean_difference": 0.09, "mean_absolute_difference_as_percent_of_the_mean_size": 12.9, "mean_absolute_difference_in_changes_between_members_as_percent_of_their_mean_size": 8.6}, "ωB97M-V against r²SCAN+rVV10": {"on_each_member's_sign": {"agree": 1, "disagree": 0, "too_close_to_tell": 1}, "on_each_pair's_order": {"agree": 1, "disagree": 0}, "mean_difference": 0.035, "mean_absolute_difference_as_percent_of_the_mean_size": 5.0, "mean_absolute_difference_in_changes_between_members_as_percent_of_their_mean_size": 3.6}}}, {"quantity": "the whole precursor's adsorption energy on the layer with one molecule missing, in eV", "methods_and_checks": ["Plane-wave PAW DFT on slabs in the DFT code. Learned potentials proposed the structures, r²SCAN+rVV10 converged them, and any other method is a single point on those. Energies have no zero-point terms. Each member has the fastest of its searched reactions, by transition-state theory at 250 °C and 10 Pa, so the sort can change along the series. A product can fall back until its by-product leaves, or until a further step uses it up, which is assumed to take a second. An H atom that splits off an arriving molecule on a metal is assumed not to return. The layer is one packing in a small periodic cell, on an ideal slab, and a missing molecule repeats in every cell. A real layer has a range of gaps, and boundaries and dirt, and can spread aside to make room. A co-reactant can also change it, as by hydrolysing a silane's remaining ligands. So these numbers don't say whether a real film grows. No barrier in a layer has been checked against a measurement. Forty cases on layers were searched again, from another seed and with twice the effort. In r²SCAN+rVV10, 76 bound states moved by 0.06 eV on average (5% of the binding), and three were lower by 0.2 to 0.9 eV. 126 reactions' tops moved by 0.15 eV (13% of their mean distance from the gas's level): 12 were lower by 0.2 to 1.3 eV, and 14 higher by 0.2 to 1.0. So the fastest rate at 250 °C moved over a hundredfold on 17 of 75 faces. Both searches share their potentials and their rules for sites, and can miss the same path. These are calculated steps on ideal slabs, and no forecast of whether or where a film grows, even where the methods agree. A rule that we built on such steps called 22 of 50 published cases of selective deposition rightly (44%), where always saying “no selectivity” gets 25."], "members": [{"member": "SiMe₃(NMe₂) [(dimethylamino)trimethylsilane]", "r²SCAN+rVV10": -1.22, "rev-vdW-DF2": -0.97, "optB88-vdW": -1.28, "HSE06-D3(BJ)": -1.25, "ωB97M-V": -1.28}, {"member": "aniline", "r²SCAN+rVV10": -0.62, "rev-vdW-DF2": -0.49, "optB88-vdW": -0.7, "HSE06-D3(BJ)": -0.63, "ωB97M-V": -0.67}], "agreement": {"margin": 0.1, "all methods": {"on_each_member's_sign": {"agree": 2, "disagree": 0}, "on_each_pair's_order": {"agree": 1, "disagree": 0}}, "rev-vdW-DF2 against r²SCAN+rVV10": {"on_each_member's_sign": {"agree": 2, "disagree": 0}, "on_each_pair's_order": {"agree": 1, "disagree": 0}, "mean_difference": 0.19, "mean_absolute_difference_as_percent_of_the_mean_size": 20.7, "mean_absolute_difference_in_changes_between_members_as_percent_of_their_mean_size": 20.0}, "optB88-vdW against r²SCAN+rVV10": {"on_each_member's_sign": {"agree": 2, "disagree": 0}, "on_each_pair's_order": {"agree": 1, "disagree": 0}, "mean_difference": -0.07, "mean_absolute_difference_as_percent_of_the_mean_size": 7.6, "mean_absolute_difference_in_changes_between_members_as_percent_of_their_mean_size": 3.3}, "HSE06-D3(BJ) against r²SCAN+rVV10": {"on_each_member's_sign": {"agree": 2, "disagree": 0}, "on_each_pair's_order": {"agree": 1, "disagree": 0}, "mean_difference": -0.02, "mean_absolute_difference_as_percent_of_the_mean_size": 2.2, "mean_absolute_difference_in_changes_between_members_as_percent_of_their_mean_size": 3.3}, "ωB97M-V against r²SCAN+rVV10": {"on_each_member's_sign": {"agree": 2, "disagree": 0}, "on_each_pair's_order": {"agree": 1, "disagree": 0}, "mean_difference": -0.055, "mean_absolute_difference_as_percent_of_the_mean_size": 6.0, "mean_absolute_difference_in_changes_between_members_as_percent_of_their_mean_size": 1.7}}}, {"quantity": "the energy of the fastest reaction's top on the layer with one molecule missing, from the reactants, in eV", "methods_and_checks": ["Plane-wave PAW DFT on slabs in the DFT code. Learned potentials proposed the structures, r²SCAN+rVV10 converged them, and any other method is a single point on those. Energies have no zero-point terms. Each member has the fastest of its searched reactions, by transition-state theory at 250 °C and 10 Pa, so the sort can change along the series. A product can fall back until its by-product leaves, or until a further step uses it up, which is assumed to take a second. An H atom that splits off an arriving molecule on a metal is assumed not to return. The layer is one packing in a small periodic cell, on an ideal slab, and a missing molecule repeats in every cell. A real layer has a range of gaps, and boundaries and dirt, and can spread aside to make room. A co-reactant can also change it, as by hydrolysing a silane's remaining ligands. So these numbers don't say whether a real film grows. No barrier in a layer has been checked against a measurement. Forty cases on layers were searched again, from another seed and with twice the effort. In r²SCAN+rVV10, 76 bound states moved by 0.06 eV on average (5% of the binding), and three were lower by 0.2 to 0.9 eV. 126 reactions' tops moved by 0.15 eV (13% of their mean distance from the gas's level): 12 were lower by 0.2 to 1.3 eV, and 14 higher by 0.2 to 1.0. So the fastest rate at 250 °C moved over a hundredfold on 17 of 75 faces. Both searches share their potentials and their rules for sites, and can miss the same path. These are calculated steps on ideal slabs, and no forecast of whether or where a film grows, even where the methods agree. A rule that we built on such steps called 22 of 50 published cases of selective deposition rightly (44%), where always saying “no selectivity” gets 25."], "members": [{"member": "SiMe₃(NMe₂) [(dimethylamino)trimethylsilane]", "note": "O–H* + ZnEt₂ → O–ZnEt* + C₂H₆. Somewhere on its path other bonds changed too, or an inhibitor was pushed up.", "r²SCAN+rVV10": -0.79, "rev-vdW-DF2": -0.55, "optB88-vdW": -0.83, "HSE06-D3(BJ)": -0.76, "ωB97M-V": -0.68}, {"member": "aniline", "note": "O–H* + ZnEt₂ → O–ZnEt* + C₂H₆.", "r²SCAN+rVV10": 0.22, "rev-vdW-DF2": 0.52, "optB88-vdW": 0.28, "HSE06-D3(BJ)": 0.27, "ωB97M-V": 0.25}], "agreement": {"margin": 0.1, "all methods": {"on_each_member's_sign": {"agree": 2, "disagree": 0}, "on_each_pair's_order": {"agree": 1, "disagree": 0}}, "rev-vdW-DF2 against r²SCAN+rVV10": {"on_each_member's_sign": {"agree": 2, "disagree": 0}, "on_each_pair's_order": {"agree": 1, "disagree": 0}, "mean_difference": 0.27, "mean_absolute_difference_as_percent_of_the_mean_size": 53.5, "mean_absolute_difference_in_changes_between_members_as_percent_of_their_mean_size": 5.9}, "optB88-vdW against r²SCAN+rVV10": {"on_each_member's_sign": {"agree": 2, "disagree": 0}, "on_each_pair's_order": {"agree": 1, "disagree": 0}, "mean_difference": 0.01, "mean_absolute_difference_as_percent_of_the_mean_size": 9.9, "mean_absolute_difference_in_changes_between_members_as_percent_of_their_mean_size": 9.9}, "HSE06-D3(BJ) against r²SCAN+rVV10": {"on_each_member's_sign": {"agree": 2, "disagree": 0}, "on_each_pair's_order": {"agree": 1, "disagree": 0}, "mean_difference": 0.04, "mean_absolute_difference_as_percent_of_the_mean_size": 7.9, "mean_absolute_difference_in_changes_between_members_as_percent_of_their_mean_size": 2.0}, "ωB97M-V against r²SCAN+rVV10": {"on_each_member's_sign": {"agree": 2, "disagree": 0}, "on_each_pair's_order": {"agree": 1, "disagree": 0}, "mean_difference": 0.07, "mean_absolute_difference_as_percent_of_the_mean_size": 13.9, "mean_absolute_difference_in_changes_between_members_as_percent_of_their_mean_size": 7.9}}}]}